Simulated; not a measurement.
{"formula": "Y2Ni6B", "space_group": "Fm-3m", "property": "Bader charges", "method": {"name": "r²SCAN, with Bader's analysis of the density", "program": "our DFT code", "known_error": "In our tests on over 100 crystals, our DFT code's and VASP's mean charges of an element differed by 0.01 e in the median, and by about 0.3 e at most, in perchlorates, where our DFT code's match a calculation with all the electrons."}, "notes": ["A Bader charge is not an oxidation state: in a salt it's usually smaller, and in an alloy it also counts how the atoms share the space.", "Our own script averages the atoms' charges, and gives any maximum of the density on a bond between two like atoms of a non-metal or metalloid to those atoms.", "Electrons between the atoms, as in an electride, count as an atom's unless the density has a maximum there."], "caution": "The crystal's structure or ground state is in some doubt; see the notes after the results.", "structure": {"cell": {"a": 7.773}, "sites": [["Y", "8c", 0.25, 0.25, 0.25], ["Ni", "24e", 0.2606, 0, 0], ["B", "4a", 0, 0, 0]], "relaxed_in": "r²SCAN", "starting_structure": "a guess, made by putting other elements into a known structure and scaling its cell"}, "values": {"mean_charges_e": {"Y": 1.6, "Ni": -0.45, "B": -0.48}, "mean_basin_volumes_Å3": {"Y": 13.0, "Ni": 13.8, "B": 8.6}}, "ground_state": {"method": "r²SCAN", "program": "our DFT code", "energy_above_hull_meV_per_atom": 80, "magnetic_order": "ferromagnetic"}, "notes_on_the_results": {"notes": ["The remaining notes are on the crystal's structure and ground state.", "DFT often gives a metal weak moments that the real one lacks, so this one's may not be real."]}, "run_times": {"this_property": ["Our DFT code, r²SCAN single point with Bader charges (9 atoms, 9×9×9 k-mesh, spin-polarised): 45 s on 4 vCPUs (AMD EPYC)."]}}